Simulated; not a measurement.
{"material": "Hf0.5Zr0.5O2 with Si on 12.5% of the cation sites, as a (111) film at +2% biaxial strain", "wanted": "its polar phase's reversal", "method": "Plane-wave PAW r²SCAN+rVV10 relaxations, in a cell of 96 sites, from starts that the learned potential PET-MAD proposed.", "no_result": "No stress-free polar phase was found for this composition, so there was no plane from which to strain a film.", "run_times": ["one phase's search with PET-MAD, and its r²SCAN+rVV10 relaxations, 5 runs (96 atoms): 491 to 723 s each on 4 vCPUs (AMD EPYC).", "one phase's search with PET-MAD, and its r²SCAN+rVV10 relaxations, 5 runs (96 atoms): 288 to 682 s each on 8 vCPUs (AMD EPYC)."]}